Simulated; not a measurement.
{"series": "Competing phases: perovskite SrMO₃ with 6 Sn for M in 8 formula units, with its cations in a quasi-random order, stress-free", "what_changes": "M", "about": "These values are gathered from the members' own records, and the series may have further members that aren't given here. A pair of members is compared in the methods that have both. The methods disagree on it if two put it in opposite orders, each by more than any stated margin, and it's otherwise too close to tell if one is within that margin. Signs are counted likewise. A percentage is null where the mean size is within the margin. Agreement between methods doesn't show that they're right.", "quantities": [{"quantity": "its energy over the compounds into which it could split, in meV per formula unit", "methods_and_checks": ["DFT in VASP at 0 K, in small ordered cells, from structures that the learned potential PET-MAD proposed. Each functional has its own relaxations, but for HSE06, which is on the r²SCAN+rVV10 structures. For such cells it has no check against measurements. A doped cell is one arrangement in one shape of cell, either of which can decide the sign of a change."], "members": [{"member": "Hf", "note": "As the cell repeats, its remaining Hf atoms form endless rows of sites under 4 Å apart.", "r²SCAN+rVV10": -25.0, "PBEsol": -25.9, "LDA": -27.2, "HSE06": -22.7}, {"member": "Ti", "note": "As the cell repeats, its remaining Ti atoms form endless rows of sites under 4 Å apart.", "r²SCAN+rVV10": 25.7, "PBEsol": 30.3, "LDA": 32.1, "HSE06": 29.4}, {"member": "Zr", "note": "As the cell repeats, its remaining Zr atoms form endless rows of sites under 4 Å apart.", "r²SCAN+rVV10": -28.3, "PBEsol": -32.3, "LDA": -32.4, "HSE06": -27.4}], "agreement": {"margin": 1.5, "all methods": {"on_each_member's_sign": {"agree": 3, "disagree": 0}, "on_each_pair's_order": {"agree": 3, "disagree": 0}}, "PBEsol against r²SCAN+rVV10": {"on_each_member's_sign": {"agree": 3, "disagree": 0}, "on_each_pair's_order": {"agree": 3, "disagree": 0}, "mean_difference": -0.1, "mean_absolute_difference_as_percent_of_the_mean_size": 12.0, "mean_absolute_difference_in_changes_between_members_as_percent_of_their_mean_size": 15.9}, "LDA against r²SCAN+rVV10": {"on_each_member's_sign": {"agree": 3, "disagree": 0}, "on_each_pair's_order": {"agree": 3, "disagree": 0}, "mean_difference": 0.0333, "mean_absolute_difference_as_percent_of_the_mean_size": 16.1, "mean_absolute_difference_in_changes_between_members_as_percent_of_their_mean_size": 19.4}, "HSE06 against r²SCAN+rVV10": {"on_each_member's_sign": {"agree": 3, "disagree": 0}, "on_each_pair's_order": {"agree": 3, "disagree": 0}, "mean_difference": 2.3, "mean_absolute_difference_as_percent_of_the_mean_size": 8.7, "mean_absolute_difference_in_changes_between_members_as_percent_of_their_mean_size": 5.2}}}]}